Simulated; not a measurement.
{"series": "Thermal ALD on Ir(100) from IrCp(CO)2", "what_changes": "the co-reactant", "about": "These values are gathered from the members' own records, and the series may have further members that aren't given here. A pair of members is compared in the methods that have both. The methods disagree on it if two put it in opposite orders, each by more than any stated margin, and it's otherwise too close to tell if one is within that margin. Signs are counted likewise. A percentage is null where the mean size is within the margin. Agreement between methods doesn't show that they're right.", "quantities": [{"quantity": "the lowest temperature at which the film grows, limited or not, in K", "methods_and_checks": ["Our own mean-field simulations of thermal ALD on one face of the film, every 25 °C from 50 to 650 °C, with rate constants from plane-wave DFT: rev-vdW-DF2's structures and vibrations, and each functional's single points. Doses are 10 Pa of the precursor for 2 s and 100 Pa of each co-reactant for 10 s. optB88-vdW is close kin to rev-vdW-DF2, and RPBE has no dispersion, which can give a molecule a false barrier to landing. The model has only the film's own surface and buries free carbon only where a quantity says so, so it can miss the decomposition that ends a real window. It assumes that by-products never return, so that an uphill cycle can run, that a dose of Si or B limits itself, and that just one layer of a compound film can react in a cycle, and mixes freely. It also assumes that H and a co-reactant's own species don't crowd the precursor's, though in DFT's layers they do. Many windows rest on that, so a note gives rev-vdW-DF2's value with shared crowding where it differs. Each cycle has its own list of steps, whose choice can change a carbon-bearing precursor's growth hundreds of times, and decide whether there is any. A full layer can jam, since a step's products need their whole size in it, which can give a false lack of growth. Growth can be very sensitive to those sizes: making one residue 7% smaller cut one cycle's a hundredfold, and giving fragments that differ only in H their own sizes, in place of one, moved some onsets by over 200 K, in several functionals alike. Growth counts as the film's where it's near its composition, the precursor doesn't go on depositing with its residues, and no one foreign solid stays favoured, with over one atom a nm² of its foreign elements on the face, through all the doses (in unlimited growth, the precursor's) of the last cycle, or of most of the last ones where they swing. One usually is after some dose, so a real film may be impure. Growth doesn't count as self-limited where a longer dose of the precursor, or of a co-reactant with Al or Zn, was found to raise the deposit steeply, to several layers. All four functionals put every checked deposition from a halide, a carbonyl or RuO4 too far uphill, by about half of its enthalpy's mean size, so a lack of growth, or etching, may be false even where they agree. This model missed our pass mark against published processes (70% of each outcome right, and temperatures within 50 K, better than guessing their median and 75% in order). So did an earlier version, whose cases guided its changes. It ran at its own doses, on flat faces, and is fitted to no case, but wasn't built blind to any. Growth counted, self-limited or not, at any temperature that the paper tried, unless one foreign solid stayed favoured. The figures are rev-vdW-DF2's. Its new cases are too few for a pass. Of 6 processes that grew the metal, it grew it in 3, but all of those are just old cases with one more dose. In 6 that grew an oxide or a nitride, it grew no metal, but nothing else either. For 7 precursors, its temperatures of decomposition were a mean 219 K from the published ones (42% of the absolute temperature; +162 K with its sign), or 120 K (23%; +40 K) if their carbon can become graphite, against 85 K for guessing their median. Many of the published ones are only upper bounds, and one is disputed. On the old cases, which are no test of the changes, it grew the metal in 19 of the 24 that did (RPBE in 4, and rev-vdW-DF2 in 2 if every adsorbate crowds every other), and wrongly in 3 of the 11 that didn't. It was off by 78 K (16%; +58 K) in 18 lowest reported temperatures of growth, against 47 K for guessing, and by 267 K (50%; +255 K) in 8 of decomposition, or 126 K (24%; +37 K) with graphite, against 86 K. Temperatures outside 50 to 650 °C count as those ends, and without graphite 9 of the 15 precursors didn't decompose below 650 °C. Most of the processes that grew the metal burn the ligands of Ru, Rh or Ir, and none confirms the model's growth from a chloride, or of a silicide or an aluminide. The model also missed our pass mark on published processes for Co, Cu, Ni, Pt, W and four nitrides, with no silicide or aluminide among them. They were listed beforehand, but the model was then changed after runs on closely related cycles, and a few weren't calculated. In rev-vdW-DF2 it grew the metal in 13 of 15 that did (7 if every adsorbate crowds every other, and 4 in RPBE), though two of those were only a Cu precursor's own decomposition. The count stayed at 13 until more of nitrogen's steps were added, which made it 14, but that came after these results had been seen, so the gain is no test. It grew the metal in just 2 of 12 more that had been set aside as poorer tests. It grew a conducting nitride in 2 of 10 that did, and only from 450 °C. Of 28 that gave an oxide, another nitride or nothing, it wrongly grew the conductor in 11 (4 with that crowding), and nothing in 14. With O₂ or O₃ as the only co-reactant, all 12 processes of Co, Cu, Ni and W really gave oxides, but it gave the metal in 7. It was off by a mean 122 K (23% of the absolute temperature; +89 K with its sign) in 11 lowest reported temperatures of growth, most of all on the nitrides, against 79 K for guessing their median. In 11 temperatures of decomposition, many only bounds and none on Cu or Ni, it was off by 264 K (51%; +264 K), or 135 K (26%; +84 K) with graphite, against 66 K. Those figures count as 650 °C the 2 that didn't grow below that, and the 7 that didn't decompose (1 with graphite)."], "members": [{"member": "CH3OH", "note": "None up to 923 K in rev-vdW-DF2, r²SCAN+rVV10, optB88-vdW and RPBE. The cycles already deposit from 748 K in rev-vdW-DF2 (solid C), 773 K in r²SCAN+rVV10 (solid C) and 723 K in optB88-vdW (solid C), and only the favouring of that solid keeps this from counting. How much of it would form wasn't calculated. As the precursor lands, a ligand already lets go of much of its hold on the metal, so its binding includes that, and its first barriers aren't those of the whole molecule. Whether a search finds such a form is partly chance, and can make similar precursors' binding differ by over 2 eV. The precursor's carbon has no sink in the model's main runs, so any that stays shuts the face, and limits the growth by assumption. A lack of deposition by the precursor alone, or a window's upper end, is therefore no sign that it's stable. In the other limit, if its carbon can also become graphite with no barrier, which may be too easy, the precursor alone first goes on depositing at 250 °C in rev-vdW-DF2. Only bare C atoms and chains become graphite, so any other fragments can jam the face, and delay that by over 100 K. Growth counts as self-limited at 475 to 500 and 600 °C in optB88-vdW, though it's unlimited at a lower temperature. Only thresholds tell the two apart, so it may still rise in step with the dose."}, {"member": "H2", "note": "With shared crowding, 673 K. The cycles already deposit from 523 K in rev-vdW-DF2 (solid C) and 598 K in RPBE (solid C), and only the favouring of that solid keeps this from counting. How much of it would form wasn't calculated. At 350 °C rev-vdW-DF2 favours solid C after IrCp(CO)2, by 1.36 eV an atom. The model keeps such atoms on top, for another dose to remove, so a real film may be less pure, or that solid. As the precursor lands, a ligand already lets go of much of its hold on the metal, so its binding includes that, and its first barriers aren't those of the whole molecule. Whether a search finds such a form is partly chance, and can make similar precursors' binding differ by over 2 eV. The precursor's carbon has no sink in the model's main runs, so any that stays shuts the face, and limits the growth by assumption. A lack of deposition by the precursor alone, or a window's upper end, is therefore no sign that it's stable. In the other limit, if its carbon can also become graphite with no barrier, which may be too easy, the precursor alone first goes on depositing at 250 °C in rev-vdW-DF2. Only bare C atoms and chains become graphite, so any other fragments can jam the face, and delay that by over 100 K. Growth counts as self-limited at 625 to 650 °C in rev-vdW-DF2, but may not be saturated, since at up to 100 K less the deposit rises steeply with a longer dose.", "rev-vdW-DF2": 548.0, "r²SCAN+rVV10": 523.0, "optB88-vdW": 448.0, "RPBE": 923.0}, {"member": "H2O", "note": "With shared crowding, none. The cycles already deposit from 573 K in optB88-vdW (solid C) and 598 K in RPBE (solid C), and only the favouring of that solid keeps this from counting. How much of it would form wasn't calculated. At 325 °C rev-vdW-DF2 favours solid C after IrCp(CO)2, by 1.31 eV an atom. The model keeps such atoms on top, for another dose to remove, so a real film may be less pure, or that solid. As the precursor lands, a ligand already lets go of much of its hold on the metal, so its binding includes that, and its first barriers aren't those of the whole molecule. Whether a search finds such a form is partly chance, and can make similar precursors' binding differ by over 2 eV. The precursor's carbon has no sink in the model's main runs, so any that stays shuts the face, and limits the growth by assumption. A lack of deposition by the precursor alone, or a window's upper end, is therefore no sign that it's stable. In the other limit, if its carbon can also become graphite with no barrier, which may be too easy, the precursor alone first goes on depositing at 250 °C in rev-vdW-DF2. Only bare C atoms and chains become graphite, so any other fragments can jam the face, and delay that by over 100 K. At 275 °C in optB88-vdW, where no growth is given, Ir starts to deposit within 200 more cycles, though perhaps not as the pure film. A functional was run so long at one temperature at most, so growth may start late at others too. At 225 to 250 °C in rev-vdW-DF2; 300 to 325 °C in optB88-vdW the cycles don't settle, but swing, and their mean is given. Such swings need the model's uniform layer, and may not be real.", "rev-vdW-DF2": 523.0, "r²SCAN+rVV10": 548.0, "optB88-vdW": 623.0, "RPBE": 623.0}, {"member": "HCOOH", "note": "With shared crowding, none. The cycles already deposit from 673 K in rev-vdW-DF2 (solid C), 673 K in r²SCAN+rVV10 (solid C) and 623 K in optB88-vdW (solid C), and only the favouring of that solid keeps this from counting. How much of it would form wasn't calculated. As the precursor lands, a ligand already lets go of much of its hold on the metal, so its binding includes that, and its first barriers aren't those of the whole molecule. Whether a search finds such a form is partly chance, and can make similar precursors' binding differ by over 2 eV. The precursor's carbon has no sink in the model's main runs, so any that stays shuts the face, and limits the growth by assumption. A lack of deposition by the precursor alone, or a window's upper end, is therefore no sign that it's stable. In the other limit, if its carbon can also become graphite with no barrier, which may be too easy, the precursor alone first goes on depositing at 250 °C in rev-vdW-DF2. Only bare C atoms and chains become graphite, so any other fragments can jam the face, and delay that by over 100 K. At 350 °C in optB88-vdW the cycles don't settle, but swing, and their mean is given. Such swings need the model's uniform layer, and may not be real.", "rev-vdW-DF2": 848.0, "r²SCAN+rVV10": 898.0, "optB88-vdW": 798.0, "RPBE": 748.0}, {"member": "N2H4", "note": "With shared crowding, 773 K. The cycles already deposit from 573 K in rev-vdW-DF2 (solid C), 598 K in r²SCAN+rVV10 (solid C), 448 K in optB88-vdW (solid C) and 598 K in RPBE (solid C), and only the favouring of that solid keeps this from counting. How much of it would form wasn't calculated. At 375 °C rev-vdW-DF2 favours solid C after IrCp(CO)2, by 1.33 eV an atom. The model keeps such atoms on top, for another dose to remove, so a real film may be less pure, or that solid. As the precursor lands, a ligand already lets go of much of its hold on the metal, so its binding includes that, and its first barriers aren't those of the whole molecule. Whether a search finds such a form is partly chance, and can make similar precursors' binding differ by over 2 eV. The precursor's carbon has no sink in the model's main runs, so any that stays shuts the face, and limits the growth by assumption. A lack of deposition by the precursor alone, or a window's upper end, is therefore no sign that it's stable. In the other limit, if its carbon can also become graphite with no barrier, which may be too easy, the precursor alone first goes on depositing at 250 °C in rev-vdW-DF2. Only bare C atoms and chains become graphite, so any other fragments can jam the face, and delay that by over 100 K. ", "rev-vdW-DF2": 598.0, "r²SCAN+rVV10": 623.0, "optB88-vdW": 623.0, "RPBE": 623.0}, {"member": "NH3", "note": "With shared crowding, none. The cycles already deposit from 598 K in rev-vdW-DF2 (solid C), 623 K in r²SCAN+rVV10 (solid C), 598 K in optB88-vdW (solid C) and 698 K in RPBE (solid C), and only the favouring of that solid keeps this from counting. How much of it would form wasn't calculated. At 400 °C rev-vdW-DF2 favours solid C after IrCp(CO)2, by 1.30 eV an atom. The model keeps such atoms on top, for another dose to remove, so a real film may be less pure, or that solid. As the precursor lands, a ligand already lets go of much of its hold on the metal, so its binding includes that, and its first barriers aren't those of the whole molecule. Whether a search finds such a form is partly chance, and can make similar precursors' binding differ by over 2 eV. The precursor's carbon has no sink in the model's main runs, so any that stays shuts the face, and limits the growth by assumption. A lack of deposition by the precursor alone, or a window's upper end, is therefore no sign that it's stable. In the other limit, if its carbon can also become graphite with no barrier, which may be too easy, the precursor alone first goes on depositing at 250 °C in rev-vdW-DF2. Only bare C atoms and chains become graphite, so any other fragments can jam the face, and delay that by over 100 K.", "rev-vdW-DF2": 648.0, "r²SCAN+rVV10": 673.0, "optB88-vdW": 648.0, "RPBE": 748.0}, {"member": "O2", "note": "None up to 923 K in RPBE. With shared crowding, none. The cycles already deposit from 323 K in rev-vdW-DF2 (solid IrO2) and 348 K in r²SCAN+rVV10 (solid IrO2), and only the favouring of that solid keeps this from counting. How much of it would form wasn't calculated. At 225 °C rev-vdW-DF2 favours solid C after IrCp(CO)2, by 1.08 eV an atom; and IrO2 after O2, by 0.49 eV an atom. The model keeps such atoms on top, for another dose to remove, so a real film may be less pure, or that solid. As the precursor lands, a ligand already lets go of much of its hold on the metal, so its binding includes that, and its first barriers aren't those of the whole molecule. Whether a search finds such a form is partly chance, and can make similar precursors' binding differ by over 2 eV. The precursor's carbon has no sink in the model's main runs, so any that stays shuts the face, and limits the growth by assumption. A lack of deposition by the precursor alone, or a window's upper end, is therefore no sign that it's stable. In the other limit, if its carbon can also become graphite with no barrier, which may be too easy, the precursor alone first goes on depositing at 250 °C in rev-vdW-DF2. Only bare C atoms and chains become graphite, so any other fragments can jam the face, and delay that by over 100 K. IrO2 or IrO3 leaves as fast as its vapour pressure in the model allows at 325 to 650 °C in rev-vdW-DF2; 500 to 650 °C in r²SCAN+rVV10; 350 to 650 °C in optB88-vdW. That rate is an upper bound, and the pressure can be several powers of ten off, so any etching, onset or end of growth there is unsure. Up to 400 °C the film is etched as IrO3 in only some functionals (400 °C in rev-vdW-DF2; 50 to 400 °C in RPBE), so that may be their error. At 50 °C that gas's vapour pressure is about 1e-21 Pa in rev-vdW-DF2, 1e-30 Pa in r²SCAN+rVV10, 1e-22 Pa in optB88-vdW and 1e2 Pa in RPBE.", "rev-vdW-DF2": 348.0, "r²SCAN+rVV10": 373.0, "optB88-vdW": 348.0}, {"member": "O2 and then H2", "note": "None up to 923 K in RPBE. Perhaps lower in rev-vdW-DF2 and optB88-vdW. At 225 °C rev-vdW-DF2 favours solid C after IrCp(CO)2, by 1.58 eV an atom; and IrO2 after O2, by 0.49 eV an atom. The model keeps such atoms on top, for another dose to remove, so a real film may be less pure, or that solid. As the precursor lands, a ligand already lets go of much of its hold on the metal, so its binding includes that, and its first barriers aren't those of the whole molecule. Whether a search finds such a form is partly chance, and can make similar precursors' binding differ by over 2 eV. The precursor's carbon has no sink in the model's main runs, so any that stays shuts the face, and limits the growth by assumption. A lack of deposition by the precursor alone, or a window's upper end, is therefore no sign that it's stable. In the other limit, if its carbon can also become graphite with no barrier, which may be too easy, the precursor alone first goes on depositing at 250 °C in rev-vdW-DF2. Only bare C atoms and chains become graphite, so any other fragments can jam the face, and delay that by over 100 K. IrO2 or IrO3 leaves as fast as its vapour pressure in the model allows at 325 to 650 °C in rev-vdW-DF2; 500 to 650 °C in r²SCAN+rVV10; 350 to 650 °C in optB88-vdW. That rate is an upper bound, and the pressure can be several powers of ten off, so any etching, onset or end of growth there is unsure. Up to 400 °C the film is etched as IrO3 in only some functionals (400 °C in rev-vdW-DF2; 50 to 400 °C in RPBE), so that may be their error. At 50 °C that gas's vapour pressure is about 1e-21 Pa in rev-vdW-DF2, 1e-30 Pa in r²SCAN+rVV10, 1e-22 Pa in optB88-vdW and 1e2 Pa in RPBE.", "rev-vdW-DF2": 323.0, "r²SCAN+rVV10": 348.0, "optB88-vdW": 323.0}, {"member": "O3", "note": "None up to 923 K in RPBE. With shared crowding, none. The cycles already deposit from 323 K in rev-vdW-DF2 (solid IrO2), and only the favouring of that solid keeps this from counting. How much of it would form wasn't calculated. At 225 °C rev-vdW-DF2 favours solid C after IrCp(CO)2, by 1.08 eV an atom; and IrO2 after O3, by 0.49 eV an atom. The model keeps such atoms on top, for another dose to remove, so a real film may be less pure, or that solid. As the precursor lands, a ligand already lets go of much of its hold on the metal, so its binding includes that, and its first barriers aren't those of the whole molecule. Whether a search finds such a form is partly chance, and can make similar precursors' binding differ by over 2 eV. The precursor's carbon has no sink in the model's main runs, so any that stays shuts the face, and limits the growth by assumption. A lack of deposition by the precursor alone, or a window's upper end, is therefore no sign that it's stable. In the other limit, if its carbon can also become graphite with no barrier, which may be too easy, the precursor alone first goes on depositing at 250 °C in rev-vdW-DF2. Only bare C atoms and chains become graphite, so any other fragments can jam the face, and delay that by over 100 K. IrO2 or IrO3 leaves as fast as its vapour pressure in the model allows at 325 to 650 °C in rev-vdW-DF2; 500 to 650 °C in r²SCAN+rVV10; 350 to 650 °C in optB88-vdW. That rate is an upper bound, and the pressure can be several powers of ten off, so any etching, onset or end of growth there is unsure. Up to 400 °C the film is etched as IrO3 in only some functionals (400 °C in rev-vdW-DF2; 50 to 400 °C in RPBE), so that may be their error. At 50 °C that gas's vapour pressure is about 1e-21 Pa in rev-vdW-DF2, 1e-30 Pa in r²SCAN+rVV10, 1e-22 Pa in optB88-vdW and 1e2 Pa in RPBE.", "rev-vdW-DF2": 348.0, "r²SCAN+rVV10": 373.0, "optB88-vdW": 348.0}, {"member": "O3 and then H2", "note": "None up to 923 K in RPBE. Perhaps lower in rev-vdW-DF2 and optB88-vdW. At 225 °C rev-vdW-DF2 favours solid C after IrCp(CO)2, by 1.58 eV an atom; and IrO2 after O3, by 0.49 eV an atom. The model keeps such atoms on top, for another dose to remove, so a real film may be less pure, or that solid. As the precursor lands, a ligand already lets go of much of its hold on the metal, so its binding includes that, and its first barriers aren't those of the whole molecule. Whether a search finds such a form is partly chance, and can make similar precursors' binding differ by over 2 eV. The precursor's carbon has no sink in the model's main runs, so any that stays shuts the face, and limits the growth by assumption. A lack of deposition by the precursor alone, or a window's upper end, is therefore no sign that it's stable. In the other limit, if its carbon can also become graphite with no barrier, which may be too easy, the precursor alone first goes on depositing at 250 °C in rev-vdW-DF2. Only bare C atoms and chains become graphite, so any other fragments can jam the face, and delay that by over 100 K. IrO2 or IrO3 leaves as fast as its vapour pressure in the model allows at 325 to 650 °C in rev-vdW-DF2; 500 to 650 °C in r²SCAN+rVV10; 350 to 650 °C in optB88-vdW. That rate is an upper bound, and the pressure can be several powers of ten off, so any etching, onset or end of growth there is unsure. Up to 400 °C the film is etched as IrO3 in only some functionals (400 °C in rev-vdW-DF2; 50 to 400 °C in RPBE), so that may be their error. At 50 °C that gas's vapour pressure is about 1e-21 Pa in rev-vdW-DF2, 1e-30 Pa in r²SCAN+rVV10, 1e-22 Pa in optB88-vdW and 1e2 Pa in RPBE.", "rev-vdW-DF2": 323.0, "r²SCAN+rVV10": 348.0, "optB88-vdW": 323.0}], "agreement": {"margin": 25.0, "all methods but RPBE": {"on_each_member's_sign": {"agree": 9, "disagree": 0}, "on_each_pair's_order": {"agree": 26, "disagree": 0, "too_close_to_tell": 10}}, "all methods": {"on_each_member's_sign": {"agree": 9, "disagree": 0}, "on_each_pair's_order": {"agree": 22, "disagree": 4, "too_close_to_tell": 10}}, "r²SCAN+rVV10 against rev-vdW-DF2": {"on_each_member's_sign": {"agree": 9, "disagree": 0}, "on_each_pair's_order": {"agree": 29, "disagree": 0, "too_close_to_tell": 7}, "mean_difference": 22.2, "mean_absolute_difference_as_percent_of_the_mean_size": 5.5, "mean_absolute_difference_in_changes_between_members_as_percent_of_their_mean_size": 7.9}, "optB88-vdW against rev-vdW-DF2": {"on_each_member's_sign": {"agree": 9, "disagree": 0}, "on_each_pair's_order": {"agree": 26, "disagree": 0, "too_close_to_tell": 10}, "mean_difference": -2.78, "mean_absolute_difference_as_percent_of_the_mean_size": 6.1, "mean_absolute_difference_in_changes_between_members_as_percent_of_their_mean_size": 27.2}, "RPBE against rev-vdW-DF2": {"on_each_member's_sign": {"agree": 5, "disagree": 0}, "on_each_pair's_order": {"agree": 4, "disagree": 3, "too_close_to_tell": 3}, "mean_difference": 100.0, "mean_absolute_difference_as_percent_of_the_mean_size": 22.1, "mean_absolute_difference_in_changes_between_members_as_percent_of_their_mean_size": 136.7}}}, {"quantity": "the width of the film's window of self-limited growth up to 400 °C, in K (25 for each temperature in it)", "methods_and_checks": ["Our own mean-field simulations of thermal ALD on one face of the film, every 25 °C from 50 to 650 °C, with rate constants from plane-wave DFT: rev-vdW-DF2's structures and vibrations, and each functional's single points. Doses are 10 Pa of the precursor for 2 s and 100 Pa of each co-reactant for 10 s. optB88-vdW is close kin to rev-vdW-DF2, and RPBE has no dispersion, which can give a molecule a false barrier to landing. The model has only the film's own surface and buries free carbon only where a quantity says so, so it can miss the decomposition that ends a real window. It assumes that by-products never return, so that an uphill cycle can run, that a dose of Si or B limits itself, and that just one layer of a compound film can react in a cycle, and mixes freely. It also assumes that H and a co-reactant's own species don't crowd the precursor's, though in DFT's layers they do. Many windows rest on that, so a note gives rev-vdW-DF2's value with shared crowding where it differs. Each cycle has its own list of steps, whose choice can change a carbon-bearing precursor's growth hundreds of times, and decide whether there is any. A full layer can jam, since a step's products need their whole size in it, which can give a false lack of growth. Growth can be very sensitive to those sizes: making one residue 7% smaller cut one cycle's a hundredfold, and giving fragments that differ only in H their own sizes, in place of one, moved some onsets by over 200 K, in several functionals alike. Growth counts as the film's where it's near its composition, the precursor doesn't go on depositing with its residues, and no one foreign solid stays favoured, with over one atom a nm² of its foreign elements on the face, through all the doses (in unlimited growth, the precursor's) of the last cycle, or of most of the last ones where they swing. One usually is after some dose, so a real film may be impure. Growth doesn't count as self-limited where a longer dose of the precursor, or of a co-reactant with Al or Zn, was found to raise the deposit steeply, to several layers. All four functionals put every checked deposition from a halide, a carbonyl or RuO4 too far uphill, by about half of its enthalpy's mean size, so a lack of growth, or etching, may be false even where they agree. This model missed our pass mark against published processes (70% of each outcome right, and temperatures within 50 K, better than guessing their median and 75% in order). So did an earlier version, whose cases guided its changes. It ran at its own doses, on flat faces, and is fitted to no case, but wasn't built blind to any. Growth counted, self-limited or not, at any temperature that the paper tried, unless one foreign solid stayed favoured. The figures are rev-vdW-DF2's. Its new cases are too few for a pass. Of 6 processes that grew the metal, it grew it in 3, but all of those are just old cases with one more dose. In 6 that grew an oxide or a nitride, it grew no metal, but nothing else either. For 7 precursors, its temperatures of decomposition were a mean 219 K from the published ones (42% of the absolute temperature; +162 K with its sign), or 120 K (23%; +40 K) if their carbon can become graphite, against 85 K for guessing their median. Many of the published ones are only upper bounds, and one is disputed. On the old cases, which are no test of the changes, it grew the metal in 19 of the 24 that did (RPBE in 4, and rev-vdW-DF2 in 2 if every adsorbate crowds every other), and wrongly in 3 of the 11 that didn't. It was off by 78 K (16%; +58 K) in 18 lowest reported temperatures of growth, against 47 K for guessing, and by 267 K (50%; +255 K) in 8 of decomposition, or 126 K (24%; +37 K) with graphite, against 86 K. Temperatures outside 50 to 650 °C count as those ends, and without graphite 9 of the 15 precursors didn't decompose below 650 °C. Most of the processes that grew the metal burn the ligands of Ru, Rh or Ir, and none confirms the model's growth from a chloride, or of a silicide or an aluminide. The model also missed our pass mark on published processes for Co, Cu, Ni, Pt, W and four nitrides, with no silicide or aluminide among them. They were listed beforehand, but the model was then changed after runs on closely related cycles, and a few weren't calculated. In rev-vdW-DF2 it grew the metal in 13 of 15 that did (7 if every adsorbate crowds every other, and 4 in RPBE), though two of those were only a Cu precursor's own decomposition. The count stayed at 13 until more of nitrogen's steps were added, which made it 14, but that came after these results had been seen, so the gain is no test. It grew the metal in just 2 of 12 more that had been set aside as poorer tests. It grew a conducting nitride in 2 of 10 that did, and only from 450 °C. Of 28 that gave an oxide, another nitride or nothing, it wrongly grew the conductor in 11 (4 with that crowding), and nothing in 14. With O₂ or O₃ as the only co-reactant, all 12 processes of Co, Cu, Ni and W really gave oxides, but it gave the metal in 7. It was off by a mean 122 K (23% of the absolute temperature; +89 K with its sign) in 11 lowest reported temperatures of growth, most of all on the nitrides, against 79 K for guessing their median. In 11 temperatures of decomposition, many only bounds and none on Cu or Ni, it was off by 264 K (51%; +264 K), or 135 K (26%; +84 K) with graphite, against 66 K. Those figures count as 650 °C the 2 that didn't grow below that, and the 7 that didn't decompose (1 with graphite)."], "members": [{"member": "CH3OH", "note": "As the precursor lands, a ligand already lets go of much of its hold on the metal, so its binding includes that, and its first barriers aren't those of the whole molecule. Whether a search finds such a form is partly chance, and can make similar precursors' binding differ by over 2 eV. The precursor's carbon has no sink in the model's main runs, so any that stays shuts the face, and limits the growth by assumption. A lack of deposition by the precursor alone, or a window's upper end, is therefore no sign that it's stable. In the other limit, if its carbon can also become graphite with no barrier, which may be too easy, the precursor alone first goes on depositing at 250 °C in rev-vdW-DF2. Only bare C atoms and chains become graphite, so any other fragments can jam the face, and delay that by over 100 K. Growth counts as self-limited at 475 to 500 and 600 °C in optB88-vdW, though it's unlimited at a lower temperature. Only thresholds tell the two apart, so it may still rise in step with the dose.", "rev-vdW-DF2": 0.0, "r²SCAN+rVV10": 0.0, "optB88-vdW": 0.0, "RPBE": 0.0}, {"member": "H2", "note": "With shared crowding, 25 K. The precursor's own deposition leaves 0 K of rev-vdW-DF2's window if its carbon can also become graphite with no barrier. At 350 °C rev-vdW-DF2 favours solid C after IrCp(CO)2, by 1.36 eV an atom. The model keeps such atoms on top, for another dose to remove, so a real film may be less pure, or that solid. As the precursor lands, a ligand already lets go of much of its hold on the metal, so its binding includes that, and its first barriers aren't those of the whole molecule. Whether a search finds such a form is partly chance, and can make similar precursors' binding differ by over 2 eV. The precursor's carbon has no sink in the model's main runs, so any that stays shuts the face, and limits the growth by assumption. A lack of deposition by the precursor alone, or a window's upper end, is therefore no sign that it's stable. In the other limit, if its carbon can also become graphite with no barrier, which may be too easy, the precursor alone first goes on depositing at 250 °C in rev-vdW-DF2. Only bare C atoms and chains become graphite, so any other fragments can jam the face, and delay that by over 100 K. Growth counts as self-limited at 625 to 650 °C in rev-vdW-DF2, but may not be saturated, since at up to 100 K less the deposit rises steeply with a longer dose.", "rev-vdW-DF2": 150.0, "r²SCAN+rVV10": 175.0, "optB88-vdW": 150.0, "RPBE": 0.0}, {"member": "H2O", "note": "With shared crowding, 0 K. The precursor's own deposition leaves 0 K of rev-vdW-DF2's window if its carbon can also become graphite with no barrier. At 325 °C rev-vdW-DF2 favours solid C after IrCp(CO)2, by 1.31 eV an atom. The model keeps such atoms on top, for another dose to remove, so a real film may be less pure, or that solid. As the precursor lands, a ligand already lets go of much of its hold on the metal, so its binding includes that, and its first barriers aren't those of the whole molecule. Whether a search finds such a form is partly chance, and can make similar precursors' binding differ by over 2 eV. The precursor's carbon has no sink in the model's main runs, so any that stays shuts the face, and limits the growth by assumption. A lack of deposition by the precursor alone, or a window's upper end, is therefore no sign that it's stable. In the other limit, if its carbon can also become graphite with no barrier, which may be too easy, the precursor alone first goes on depositing at 250 °C in rev-vdW-DF2. Only bare C atoms and chains become graphite, so any other fragments can jam the face, and delay that by over 100 K. At 275 °C in optB88-vdW, where no growth is given, Ir starts to deposit within 200 more cycles, though perhaps not as the pure film. A functional was run so long at one temperature at most, so growth may start late at others too. At 225 to 250 °C in rev-vdW-DF2; 300 to 325 °C in optB88-vdW the cycles don't settle, but swing, and their mean is given. Such swings need the model's uniform layer, and may not be real.", "rev-vdW-DF2": 175.0, "r²SCAN+rVV10": 150.0, "optB88-vdW": 75.0, "RPBE": 75.0}, {"member": "HCOOH", "note": "As the precursor lands, a ligand already lets go of much of its hold on the metal, so its binding includes that, and its first barriers aren't those of the whole molecule. Whether a search finds such a form is partly chance, and can make similar precursors' binding differ by over 2 eV. The precursor's carbon has no sink in the model's main runs, so any that stays shuts the face, and limits the growth by assumption. A lack of deposition by the precursor alone, or a window's upper end, is therefore no sign that it's stable. In the other limit, if its carbon can also become graphite with no barrier, which may be too easy, the precursor alone first goes on depositing at 250 °C in rev-vdW-DF2. Only bare C atoms and chains become graphite, so any other fragments can jam the face, and delay that by over 100 K. At 350 °C in optB88-vdW the cycles don't settle, but swing, and their mean is given. Such swings need the model's uniform layer, and may not be real.", "rev-vdW-DF2": 0.0, "r²SCAN+rVV10": 0.0, "optB88-vdW": 0.0, "RPBE": 0.0}, {"member": "N2H4", "note": "With shared crowding, 0 K. The precursor's own deposition leaves 0 K of rev-vdW-DF2's window if its carbon can also become graphite with no barrier. At 375 °C rev-vdW-DF2 favours solid C after IrCp(CO)2, by 1.33 eV an atom. The model keeps such atoms on top, for another dose to remove, so a real film may be less pure, or that solid. As the precursor lands, a ligand already lets go of much of its hold on the metal, so its binding includes that, and its first barriers aren't those of the whole molecule. Whether a search finds such a form is partly chance, and can make similar precursors' binding differ by over 2 eV. The precursor's carbon has no sink in the model's main runs, so any that stays shuts the face, and limits the growth by assumption. A lack of deposition by the precursor alone, or a window's upper end, is therefore no sign that it's stable. In the other limit, if its carbon can also become graphite with no barrier, which may be too easy, the precursor alone first goes on depositing at 250 °C in rev-vdW-DF2. Only bare C atoms and chains become graphite, so any other fragments can jam the face, and delay that by over 100 K. ", "rev-vdW-DF2": 100.0, "r²SCAN+rVV10": 75.0, "optB88-vdW": 75.0, "RPBE": 75.0}, {"member": "NH3", "note": "With shared crowding, 0 K. The precursor's own deposition leaves 0 K of rev-vdW-DF2's window if its carbon can also become graphite with no barrier. At 400 °C rev-vdW-DF2 favours solid C after IrCp(CO)2, by 1.30 eV an atom. The model keeps such atoms on top, for another dose to remove, so a real film may be less pure, or that solid. As the precursor lands, a ligand already lets go of much of its hold on the metal, so its binding includes that, and its first barriers aren't those of the whole molecule. Whether a search finds such a form is partly chance, and can make similar precursors' binding differ by over 2 eV. The precursor's carbon has no sink in the model's main runs, so any that stays shuts the face, and limits the growth by assumption. A lack of deposition by the precursor alone, or a window's upper end, is therefore no sign that it's stable. In the other limit, if its carbon can also become graphite with no barrier, which may be too easy, the precursor alone first goes on depositing at 250 °C in rev-vdW-DF2. Only bare C atoms and chains become graphite, so any other fragments can jam the face, and delay that by over 100 K.", "rev-vdW-DF2": 50.0, "r²SCAN+rVV10": 25.0, "optB88-vdW": 50.0, "RPBE": 0.0}, {"member": "O2", "note": "With shared crowding, 0 K. The precursor's own deposition leaves 175 K of rev-vdW-DF2's window if its carbon can also become graphite with no barrier. At 225 °C rev-vdW-DF2 favours solid C after IrCp(CO)2, by 1.08 eV an atom; and IrO2 after O2, by 0.49 eV an atom. The model keeps such atoms on top, for another dose to remove, so a real film may be less pure, or that solid. As the precursor lands, a ligand already lets go of much of its hold on the metal, so its binding includes that, and its first barriers aren't those of the whole molecule. Whether a search finds such a form is partly chance, and can make similar precursors' binding differ by over 2 eV. The precursor's carbon has no sink in the model's main runs, so any that stays shuts the face, and limits the growth by assumption. A lack of deposition by the precursor alone, or a window's upper end, is therefore no sign that it's stable. In the other limit, if its carbon can also become graphite with no barrier, which may be too easy, the precursor alone first goes on depositing at 250 °C in rev-vdW-DF2. Only bare C atoms and chains become graphite, so any other fragments can jam the face, and delay that by over 100 K. IrO2 or IrO3 leaves as fast as its vapour pressure in the model allows at 325 to 650 °C in rev-vdW-DF2; 500 to 650 °C in r²SCAN+rVV10; 350 to 650 °C in optB88-vdW. That rate is an upper bound, and the pressure can be several powers of ten off, so any etching, onset or end of growth there is unsure. Up to 400 °C the film is etched as IrO3 in only some functionals (400 °C in rev-vdW-DF2; 50 to 400 °C in RPBE), so that may be their error. At 50 °C that gas's vapour pressure is about 1e-21 Pa in rev-vdW-DF2, 1e-30 Pa in r²SCAN+rVV10, 1e-22 Pa in optB88-vdW and 1e2 Pa in RPBE.", "rev-vdW-DF2": 325.0, "r²SCAN+rVV10": 325.0, "optB88-vdW": 350.0, "RPBE": 0.0}, {"member": "O2 and then H2", "note": "With shared crowding, 225 K. The precursor's own deposition leaves 200 K of rev-vdW-DF2's window if its carbon can also become graphite with no barrier. At 225 °C rev-vdW-DF2 favours solid C after IrCp(CO)2, by 1.58 eV an atom; and IrO2 after O2, by 0.49 eV an atom. The model keeps such atoms on top, for another dose to remove, so a real film may be less pure, or that solid. As the precursor lands, a ligand already lets go of much of its hold on the metal, so its binding includes that, and its first barriers aren't those of the whole molecule. Whether a search finds such a form is partly chance, and can make similar precursors' binding differ by over 2 eV. The precursor's carbon has no sink in the model's main runs, so any that stays shuts the face, and limits the growth by assumption. A lack of deposition by the precursor alone, or a window's upper end, is therefore no sign that it's stable. In the other limit, if its carbon can also become graphite with no barrier, which may be too easy, the precursor alone first goes on depositing at 250 °C in rev-vdW-DF2. Only bare C atoms and chains become graphite, so any other fragments can jam the face, and delay that by over 100 K. IrO2 or IrO3 leaves as fast as its vapour pressure in the model allows at 325 to 650 °C in rev-vdW-DF2; 500 to 650 °C in r²SCAN+rVV10; 350 to 650 °C in optB88-vdW. That rate is an upper bound, and the pressure can be several powers of ten off, so any etching, onset or end of growth there is unsure. Up to 400 °C the film is etched as IrO3 in only some functionals (400 °C in rev-vdW-DF2; 50 to 400 °C in RPBE), so that may be their error. At 50 °C that gas's vapour pressure is about 1e-21 Pa in rev-vdW-DF2, 1e-30 Pa in r²SCAN+rVV10, 1e-22 Pa in optB88-vdW and 1e2 Pa in RPBE.", "rev-vdW-DF2": 350.0, "r²SCAN+rVV10": 350.0, "optB88-vdW": 375.0, "RPBE": 0.0}, {"member": "O3", "note": "With shared crowding, 0 K. The precursor's own deposition leaves 175 K of rev-vdW-DF2's window if its carbon can also become graphite with no barrier. At 225 °C rev-vdW-DF2 favours solid C after IrCp(CO)2, by 1.08 eV an atom; and IrO2 after O3, by 0.49 eV an atom. The model keeps such atoms on top, for another dose to remove, so a real film may be less pure, or that solid. As the precursor lands, a ligand already lets go of much of its hold on the metal, so its binding includes that, and its first barriers aren't those of the whole molecule. Whether a search finds such a form is partly chance, and can make similar precursors' binding differ by over 2 eV. The precursor's carbon has no sink in the model's main runs, so any that stays shuts the face, and limits the growth by assumption. A lack of deposition by the precursor alone, or a window's upper end, is therefore no sign that it's stable. In the other limit, if its carbon can also become graphite with no barrier, which may be too easy, the precursor alone first goes on depositing at 250 °C in rev-vdW-DF2. Only bare C atoms and chains become graphite, so any other fragments can jam the face, and delay that by over 100 K. IrO2 or IrO3 leaves as fast as its vapour pressure in the model allows at 325 to 650 °C in rev-vdW-DF2; 500 to 650 °C in r²SCAN+rVV10; 350 to 650 °C in optB88-vdW. That rate is an upper bound, and the pressure can be several powers of ten off, so any etching, onset or end of growth there is unsure. Up to 400 °C the film is etched as IrO3 in only some functionals (400 °C in rev-vdW-DF2; 50 to 400 °C in RPBE), so that may be their error. At 50 °C that gas's vapour pressure is about 1e-21 Pa in rev-vdW-DF2, 1e-30 Pa in r²SCAN+rVV10, 1e-22 Pa in optB88-vdW and 1e2 Pa in RPBE.", "rev-vdW-DF2": 325.0, "r²SCAN+rVV10": 325.0, "optB88-vdW": 350.0, "RPBE": 0.0}, {"member": "O3 and then H2", "note": "With shared crowding, 250 K. The precursor's own deposition leaves 200 K of rev-vdW-DF2's window if its carbon can also become graphite with no barrier. At 225 °C rev-vdW-DF2 favours solid C after IrCp(CO)2, by 1.58 eV an atom; and IrO2 after O3, by 0.49 eV an atom. The model keeps such atoms on top, for another dose to remove, so a real film may be less pure, or that solid. As the precursor lands, a ligand already lets go of much of its hold on the metal, so its binding includes that, and its first barriers aren't those of the whole molecule. Whether a search finds such a form is partly chance, and can make similar precursors' binding differ by over 2 eV. The precursor's carbon has no sink in the model's main runs, so any that stays shuts the face, and limits the growth by assumption. A lack of deposition by the precursor alone, or a window's upper end, is therefore no sign that it's stable. In the other limit, if its carbon can also become graphite with no barrier, which may be too easy, the precursor alone first goes on depositing at 250 °C in rev-vdW-DF2. Only bare C atoms and chains become graphite, so any other fragments can jam the face, and delay that by over 100 K. IrO2 or IrO3 leaves as fast as its vapour pressure in the model allows at 325 to 650 °C in rev-vdW-DF2; 500 to 650 °C in r²SCAN+rVV10; 350 to 650 °C in optB88-vdW. That rate is an upper bound, and the pressure can be several powers of ten off, so any etching, onset or end of growth there is unsure. Up to 400 °C the film is etched as IrO3 in only some functionals (400 °C in rev-vdW-DF2; 50 to 400 °C in RPBE), so that may be their error. At 50 °C that gas's vapour pressure is about 1e-21 Pa in rev-vdW-DF2, 1e-30 Pa in r²SCAN+rVV10, 1e-22 Pa in optB88-vdW and 1e2 Pa in RPBE.", "rev-vdW-DF2": 350.0, "r²SCAN+rVV10": 350.0, "optB88-vdW": 375.0, "RPBE": 0.0}], "agreement": {"margin": 25.0, "all methods but RPBE": {"on_each_member's_sign": {"agree": 7, "disagree": 0, "too_close_to_tell": 3}, "on_each_pair's_order": {"agree": 32, "disagree": 0, "too_close_to_tell": 13}}, "all methods": {"on_each_member's_sign": {"agree": 2, "disagree": 0, "too_close_to_tell": 8}, "on_each_pair's_order": {"agree": 4, "disagree": 10, "too_close_to_tell": 31}}, "r²SCAN+rVV10 against rev-vdW-DF2": {"on_each_member's_sign": {"agree": 7, "disagree": 0, "too_close_to_tell": 3}, "on_each_pair's_order": {"agree": 35, "disagree": 0, "too_close_to_tell": 10}, "mean_difference": -5.0, "mean_absolute_difference_as_percent_of_the_mean_size": 5.5, "mean_absolute_difference_in_changes_between_members_as_percent_of_their_mean_size": 9.8}, "optB88-vdW against rev-vdW-DF2": {"on_each_member's_sign": {"agree": 8, "disagree": 0, "too_close_to_tell": 2}, "on_each_pair's_order": {"agree": 34, "disagree": 0, "too_close_to_tell": 11}, "mean_difference": -2.5, "mean_absolute_difference_as_percent_of_the_mean_size": 12.3, "mean_absolute_difference_in_changes_between_members_as_percent_of_their_mean_size": 21.8}, "RPBE against rev-vdW-DF2": {"on_each_member's_sign": {"agree": 2, "disagree": 0, "too_close_to_tell": 8}, "on_each_pair's_order": {"agree": 6, "disagree": 9, "too_close_to_tell": 30}, "mean_difference": -168.0, "mean_absolute_difference_as_percent_of_the_mean_size": 91.8, "mean_absolute_difference_in_changes_between_members_as_percent_of_their_mean_size": 103.9}}}]}